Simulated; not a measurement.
{"formula": "Pa2CoC2", "space_group": "I4/mmm", "property": "orbital make-up of the electronic states", "method": {"name": "r²SCAN, with Löwdin's projections of the states", "program": "our DFT code", "known_error": "In our tests on 61 crystals, our DFT code and VASP agreed within 0.05 eV on a centre and 1 point on a share nine times in ten, but another choice of orbitals often changes a share by 10 to 60% of itself, and typically moves a centre by 0.1 eV, or by 0.3 for an early metal's d and 0.7 for a metal's p."}, "notes": ["Our DFT code projects the states on free atoms' orbitals, made orthogonal by Löwdin's method, and our own script averages over energy, so counts and shares are approximate.", "A shell's centre is the mean energy of the middle 80% of its filled states, over all its element's atoms, and its marks are the means around their 10% and 90% points. Its count includes its share of the bonds, so a formally empty shell has one too.", "Energies are from the Fermi level, and states are counted down to −12 eV, or −17 for Pa 6d and C 2p. A shell may have gaps between its marks, so its centre is a mean and needn't be a level. Weight in a distant band can pull a mark far out, and the centre too.", "In reality the 5f states of Pa are much changed by spin–orbit coupling and by correlation, which are left out, so their figures are only a rough guide.", "Densities of states are of both spins, and are converged to about 5%, except beside narrow peaks and in dips. Those at the Fermi level are averaged over about 0.1 eV, so beside a steep edge they take in its tail.", "The rest of the states lies in shells that aren't named, such as most elements' outer s, or in no orbital, as between the atoms. Most metals' empty p shells aren't projected on, so their neighbours' counts and shares take in part of that weight.", "The d shell of Pa is wide enough to take in part of the neighbours' states, so its weight in the filled states and at the Fermi level can be too high.", "The remaining notes are on the crystal's structure and ground state.", "Few compounds of Pa have been made, so a missing competing phase is likelier than usual.", "DFT can miss strong correlation in the 5f bands of protactinium, so the real states at the Fermi level may be quite different.", "r²SCAN can give a metal moments that are too large, or that the real one lacks, and can choose the wrong order."], "values": {"filled_shells": {"Pa 6d": {"electrons_per_atom": 2.8, "centre_eV": null, "lower_mark_eV": null, "upper_mark_eV": -1.0}, "Pa 5f": {"electrons_per_atom": 1.5, "centre_eV": -1.76, "lower_mark_eV": -4.9, "upper_mark_eV": -0.4}, "Co 3d": {"electrons_per_atom": 7.7, "centre_eV": -2.2, "lower_mark_eV": -3.7, "upper_mark_eV": -0.9}, "C 2p": {"electrons_per_atom": 3.0, "centre_eV": -2.88, "lower_mark_eV": -4.6, "upper_mark_eV": -1.1}}, "states_at_the_fermi_level_per_eV_per_atom": 0.51, "mean_states_per_eV_per_atom_in_ranges_from_the_fermi_level": {"−1.5 to 0 eV": 0.75, "−0.3 to 0 eV": 0.43, "0 to 0.3 eV": 0.48, "0 to 1.5 eV": 1.95}, "shares_at_the_fermi_level_percent": {"Pa 5f": 47, "Pa 6d": 24, "C 2p": 11, "Co 3d": 11, "the rest": 7}, "states_at_the_fermi_level_per_eV_per_atom_of_its_element": {"Pa 6d": 0.31, "Pa 5f": 0.59, "Co 3d": 0.27, "C 2p": 0.15}}, "structure": {"cell": {"a": 3.555, "c": 12.21}, "sites": [["Pa", "4e", 0, 0, 0.3542], ["Co", "2a", 0, 0, 0], ["C", "4e", 0, 0, 0.1636]], "relaxed_in": "r²SCAN", "starting_structure": "a guess, made by putting other elements into another crystal's structure, and relaxing or resizing it with learned potentials"}, "ground_state": {"method": "r²SCAN", "program": "our DFT code", "energy_above_hull_meV_per_atom": 0, "magnetic_order": "antiferromagnetic"}, "notes_on_the_results": {"notes": ["Part of Pa 6d lies far down, among the s bands, which pull its lower mark down to −9.4 eV, and can pull its centre too, which comes out at −3.43 eV, so neither is given as a value.", "Within 1.5 eV of the Fermi level the density of states, per eV and atom and averaged over about 0.1 eV, is highest (4.09) at the upper end of that range. Within 1.5 eV of the Fermi level it is lowest (0.31) at −0.35 eV."]}, "run_times": {"this_property": ["Our DFT code, r²SCAN single point with density of states (10 atoms, 300 k-points, 2,166-point k-mesh for the density of states, spin-polarised): 53 s on 16 vCPUs (Intel Xeon)."]}}